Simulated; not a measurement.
{"property": "local vibrational modes of a defect", "host": "4H-SiC", "formula": "SiC", "defect": "O on a site of C", "symbol": "O_C", "charge": "+2", "space_group_of_the_host": "P6_3mc", "series": ["Local modes of an atom on a site of C in 4H-SiC", "Local modes of O_C in 4H-SiC, by charge", "Local modes of O_C(+2) across hosts"], "method": "Every value is calculated by DFT, and not measured, in the plane-wave PAW program VASP 6.6.1, and is in the meta-GGA r²SCAN unless it's under another method's name. The cell has 96 sites, on the lattice of r²SCAN in our DFT code, with one mean-value k-point, a cutoff of 500 eV and the PAW files C_GW_new, O_GW_new and Si. Its charge has a uniform background, and its forces no correction for that. Each run began with a rough one in PBEsol, from neutral atoms, whose mismatch in charge can set off a BRMIX warning there. The form and spin that it starts from were the lowest at this charge in HSE06, in a search of many sites, shapes and spins in our DFT code, on an earlier build, in which this charge is stable for some Fermi levels. That leaves out states whose carrier spreads into the host's bands. Such a search misses a lower form in about 4% of cases. r²SCAN relaxed that start, and moved the light atom (O#1) by ±0.02 Å along three axes. The other force constants began as the perfect supercell's in r²SCAN, with guessed springs for new bonds. Those that a local mode needs were then calculated, by further moves along it, until at least 95% of it lay along calculated moves. That analysis is by our own code. To compare methods, the screened hybrid HSE06 and the GGAs PBEsol and RPBE were each set to relax the defect in that cell, and to move one light atom there along its stiffest axis. All keep that one lattice. Each method's own would change its values. There is no dispersion term, spin–orbit coupling, temperature or zero-point expansion of the lattice.", "lab_check": "For modes of heavier atoms, r²SCAN passed a check against 45 measured lines in semiconductors, with none in an oxide. It found no mode for one. Its harmonic values of the rest were 2.0% off on average and 9% at worst, and its changes between defects in one host were 8% off, with the right sign in 269 of the 270 that were over 3%. HSE06 was about 2% off, and PBEsol and RPBE 3 to 4% too low. Over both H and heavier atoms, 45 isotope shifts were 4.6% off. Most of the measured lines were read in abstracts, reviews and tables, and no mode in a gap of the host's bands was among them.", "known_error": "In 95 defects in oxides, nitrides and other crystals with wide gaps, a cell of about twice this size changed local modes by 0.5% on average and 2.6% at most, but for one that relaxed otherwise. A 2×2×2 k-mesh changed those of about 120 defects by 0.2% on average and 3% at most. Harder PAW files at 950 eV changed 115 defects' modes by 0.5% on average and 7% at most. Moving every atom changed three defects' by at most 0.2%. A mode near a band's edge can count as local in one cell and not in another, and one can be missed if it's weakly localised, above all in a gap, or if it lies mostly on a displaced neighbour. Under 1,000 cm⁻¹ HSE06's values, which come from its forces, are now and then rough. ", "definitions": "A local mode here lies outside the perfect crystal's phonon bands (over 1% above their top, or in a gap and 2.5% clear of them), and has at least 30% of its kinetic energy on the light atoms and their neighbours. The defect's other atoms may have modes of their own, which are given apart, and only where they were calculated and lie over 2% above the bands. The point group is that of the atoms within about 3 Å of the defect, to 0.05 Å. Modes that it makes degenerate are given as one, at their mean, since the cell's shape and its k-points can split them, and can lower the point group too. Wavenumbers are harmonic unless they're called anharmonic, and are for each element's commonest isotope. Whether a mode shows in infrared absorption or Raman scattering isn't calculated. A light atom's force constants and own wavenumbers are with every other atom held, along its three principal axes, and aren't lines of a spectrum. Its quartiles are those of the wavenumbers among which its kinetic energy along that axis is shared once all atoms move. Inside the host's bands these are rough, since they rest mostly on the perfect crystal's force constants, and are no sharp lines. A small v is a vacancy.", "structure_in_r²SCAN": {"shape": "One O lies on a 4-fold site of C, with 4 Si at 1.99 to 2.02 Å.", "point_group": "C3v", "atoms_Å": {"O#1": "0.000 0.000 0.000", "Si#2": "0.000 -1.882 0.658", "Si#3": "1.634 0.946 0.660", "Si#4": "-1.635 0.947 0.661", "Si#5": "0.000 0.002 -2.025"}, "largest_force_left_eV/Å": 0.004}, "electrons_in_r²SCAN": {"net_spin_μB": 0, "least_gap_within_one_spin_at_the_k_point_eV": 2.65, "energies_of_other_net_spins_above_it_unrelaxed_eV": {"2 μB": 2.66}}, "top_of_the_host's_phonon_bands_in_r²SCAN": "956 cm⁻¹, from the force constants of a perfect cell of 160 sites. Those lack the long-range field of the longest longitudinal optical waves, which may lie higher, or in a gap. Without that field a gap among the optical bands can also close, and a mode in it then isn't listed.", "local_modes": "In r²SCAN none was found about O#1, whose motion is shared among the host's own modes, or only weakly localised.", "light_atoms_in_r²SCAN": [{"atom": "O#1", "neighbours_Å": {"Si#2": 1.994, "Si#3": 2.0, "Si#4": 2.002, "Si#5": 2.025}, "principal_axes": [{"axis": "0.30 0.95 0.01", "force_constant_eV/Å²": 8.64, "own_wavenumber_cm⁻¹": 383, "quartiles_cm⁻¹": [300, 380, 410]}, {"axis": "0.91 -0.29 0.31", "force_constant_eV/Å²": 8.51, "own_wavenumber_cm⁻¹": 380, "quartiles_cm⁻¹": [280, 370, 420]}, {"axis": "0.30 -0.08 -0.95", "force_constant_eV/Å²": 8.37, "own_wavenumber_cm⁻¹": 377, "quartiles_cm⁻¹": [260, 370, 420]}]}], "own_wavenumber_of_O#1_along_its_stiffest_axis": {"by_method_cm⁻¹": {"r²SCAN": 383, "HSE06": 389, "PBEsol": 378, "RPBE": 383}, "methods'_range_as_%_of_their_mean": 2.8}, "bonds_by_method_Å": {"mean from O#1 to Si#2, Si#3, Si#4 and Si#5": {"r²SCAN": 2.005, "HSE06": 2.003, "PBEsol": 2.002, "RPBE": 2.006}}, "host_crystal": {"primitive_cell_Å": ["3.0779 0.0000 0.0000", "-1.5390 2.6655 0.0000", "0.0000 0.0000 10.0772"], "supercell_matrices": {"96 sites": [[4, 2, 0], [-2, 2, 0], [1, 2, 1]]}}, "run_times": ["r²SCAN relaxation, force constants and local modes, in VASP, in the small cell (96 atoms): 801 s on 16 vCPUs (AMD EPYC).", "HSE06 relaxation and displacements, in VASP, in the small cell (96 atoms): 490 s on 32 vCPUs (AMD EPYC).", "PBEsol relaxation and displacements, in VASP, in the small cell (96 atoms): 389 s on 16 vCPUs (AMD EPYC).", "RPBE relaxation and displacements, in VASP, in the small cell (96 atoms): 124 s on 16 vCPUs (AMD EPYC).", "r²SCAN single point at another spin, in VASP, in the small cell (96 atoms): 164 s on 16 vCPUs (Intel Xeon)."]}